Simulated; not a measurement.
{"material": "Fd-3m YPt₂(111) on P-3m1 HfS₂(0001)", "family": "metals on semiconductors and insulators", "design": {"substrate": "HfS2", "film": "YPt2", "fit": 1}, "method": "One abrupt interface between two stoichiometric slabs in vacuum, at 0 K, with the film strained to the substrate. Indices are on the axes of each space group's standard setting. Each crystal was relaxed beforehand in r²SCAN+rVV10 in VASP. The learned potential PET-MAD ranked its faces and endings, and with D3 chose the arrangement, and but for magnetic metals and some other magnets set the film's thinning and inner displacements and each slab's far face, which DFT holds as they are. r²SCAN+rVV10 in our DFT code (PAW, 480 eV, dipole correction) relaxed up to 6 Å on each side of the interface, and the same atoms of each slab alone, for up to three pairs of endings. The values are those of the pair with the highest work of separation less the cost of its two cuts, which is the potential's less what the bare slabs gain in DFT. Band edges are those of the unstrained bulk crystals in HSE06, plus any spin–orbit shift from r²SCAN in VASP, lined up by the atoms' potentials in each slab's middle, and followed to the interface along any field there.", "check_against_measurements": {"summary": "The barriers were compared with published measurements on 249 pairs, whatever face was measured and with a pair's two barriers related by its measured gap, and were 0.45 eV off for electrons and 0.53 for holes (root mean square), with the largest misses on wide gaps. Their differences between two substrates under one metal beat predicting none, though for electrons only narrowly without the gaps of over 5 eV, but those between two metals on one substrate didn't: they were 0.44 eV off against 0.38, though 70% of those measured at 0.2 eV or more had the right sign. The works were compared with those of 62 pairs, mostly from liquid drops on ceramics or glass and then raised by 28% (the median by which the solid metals' calculated surface energies exceed their liquids' measured surface tensions), and were 0.76 J/m² too high on average, most of all on nitrides, SiC and diamond, and their differences were worse than predicting none (1.04 against 0.54 J/m²). The dipole is unchecked. Where two metals' barriers were calculated to differ by 0.65 eV or more, the measured difference was typically a third of that, so a ranking of metals is the calculation's, and may not hold in real contacts. The 25 electron barriers that were calculated at 0.6 eV or less, with 1.5 eV or more for holes, were 0.5 eV too low on average. About a fifth of the library was added after this comparison: most of its magnets, ordered alloys and semimetals, every crystal of over 24 atoms, and those with Pr, Nd or a noble gas. Eleven electron barriers with those metals, seven of them Cr's, were then 0.77 eV off, or 0.43 without Cr on BN, which was 2.2 eV too low. Three more were stopped unfinished.", "properties": {"electron barrier": {"bar": "missed, with an error in a change of substrate of 0.63 eV, against a bar of 0.40 and 1.31 for predicting no change", "least_change_taken_as_resolved": "0.65 eV"}, "hole barrier": {"bar": "missed, with an error in a change of substrate of 0.80 eV, against a bar of 0.40 and 1.71 for predicting no change", "least_change_taken_as_resolved": "0.8 eV"}}, "failed": {"a barrier's change between two metals on one substrate": "an error of 0.44 eV, against a bar of 0.40 and 0.38 for predicting no change", "work of separation": "an error in a change of 1.04 J/m², against a bar of 0.45 and 0.54 for predicting no change"}}, "known_limit": "Against measurements of liquid metals on crystals with a gap, this method's works of separation did worse than predicting no change. They are those of ideal, clean faces, and can be many times the measured ones, above all on diamond, SiC and nitrides.", "warnings": ["Nothing tests how far the two crystals would react in time, or whether this interface could be grown. Other faces, endings or oxygen contents can give very different values."], "caution": "Some of these results are doubtful; see the notes after them.", "substrate": {"formula": "HfS2", "space_group": "P-3m1", "lattice_lengths_A": [3.63, 3.63, 5.885], "face": "(0001)", "cells_in_the_ending": 1, "outer_planes_before_relaxing": "S, Hf at 1.4 Å, S at 2.9 Å", "on_the_relaxed_bare_face": "each element's outermost atom lies at a depth of 0.0 Å for S and 1.4 Å for Hf", "hse06_gap_eV": 1.85, "r2scan_rvv10_gap_without_spin_orbit_coupling_eV": 1.33, "spin_orbit_coupling_included": true, "bare_ionisation_energy_eV": 6.81, "bare_electron_affinity_eV": 4.96}, "film": {"formula": "YPt2", "space_group": "Fd-3m", "lattice_lengths_A": [7.633, 7.633, 7.633], "face": "(111)", "cells_in_the_ending": 1, "outer_planes_before_relaxing": "Y, Pt at 0.6 Å, Y at 1.1 Å, Pt₃ at 2.8 Å", "on_the_relaxed_bare_face": "each element's outermost atom lies at a depth of 0.0 Å for Y and 0.4 Å for Pt", "note": "The lattice lengths are the unstrained crystal's, and the bare levels the strained film's.", "bare_work_function_eV": 3.77}, "fit": "4 cells of YPt₂(111) on 9 of HfS₂(0001), with [01-1] along [11-20], in 102.7 Å² and 180 atoms; the film is strained by +0.9% and +0.9% in the plane and −0.4% along its normal", "values": {"electron_barrier_eV": 0.25, "hole_barrier_eV": 1.59, "work_of_separation_J_per_m2": 1.47, "shortest_distance_across_A": 2.33, "interface_dipole_eV": -1.44}, "standard_errors": {"electron_barrier_eV": 0.2, "hole_barrier_eV": 0.2, "interface_dipole_eV": 0.2}, "definitions": {"electron_barrier_eV": "The substrate's conduction edge less the Fermi level.", "hole_barrier_eV": "The Fermi level less the substrate's valence edge.", "work_of_separation_J_per_m2": "The energy to part the interface into two relaxed slabs, with the film still strained.", "shortest_distance_across_A": "The shortest distance between an atom of the substrate and one of the film.", "interface_dipole_eV": "How far joining raises the film's levels against the substrate's, from where a common vacuum level puts them.", "standard_errors": "Rough allowances for tied endings, a field in a slab, charge in r²SCAN's bands or a semimetal's gap on the k-mesh. They aren't statistical, and leave out the method's own error."}, "search": ["the learned potential PET-MAD, with D3's dispersion, relaxed 48 placings of 3 pairs of endings, and has a work of separation of 1.62 J/m² for this one", "HfS₂ ends, before relaxing and in one cell of its face, in S, Hf at 1.4 Å, S at 2.9 Å", "YPt₂ ends, before relaxing and in one cell of its face, in Y, Pt at 0.6 Å, Y at 1.1 Å, Pt₃ at 2.8 Å"], "other_endings": ["in the same DFT with YPt₂ ending in Y, Pt₃ at 1.7 Å, which ranks 0.21 J/m² behind: electron barrier 0.23 eV, hole barrier 1.62 eV, dipole −2.52 eV and work of separation 1.34 J/m², with a bare work function of 2.67 eV for YPt₂ and Y–S nearest across (its joined cell's furthest atom, of Y, moved 1.03 Å; less sure, for charge in r²SCAN's own bands)", "in the same DFT with YPt₂ ending in Pt₃, Y at 1.7 Å, Pt at 2.2 Å, Y at 2.8 Å, which ranks 0.55 J/m² behind: electron barrier 0.26 eV, hole barrier 1.59 eV, dipole −0.30 eV and work of separation 0.93 J/m², with a bare work function of 4.92 eV for YPt₂ and Pt–S nearest across (its joined cell's furthest atom, of Y, moved 1.18 Å; less sure, for charge in r²SCAN's own bands)"], "bonding": "shortest distance across 2.33 Å (Pt–S, the film's atom first); contacts within 1.17 times their covalent radii and 0.7 Å of both atoms' shortest: Pt–S 3.9 per nm² at 2.33–2.66 Å, Y–S 13.6 per nm² at 2.59–3.32 Å, Y–Hf 1.0 per nm² at 3.47 Å", "structure": {"cell_A": [[10.889, 0.0, 0.0], [-5.445, 9.431, 0.0], [0.0, 0.0, 48.0]], "symbols": "S Hf S S Hf S S Hf S S Hf S S Hf S S Hf S S Hf S S Hf S S Hf S S Hf S S Hf S S Hf S S Hf S S Hf S S Hf S S Hf S S Hf S S Hf S S Hf S S Hf S S Hf S S Hf S S Hf S S Hf S S Hf S S Hf S S Hf S S Hf S S Hf S S Hf S S Hf S S Hf S S Hf S S Hf S S Hf S S Hf S Pt Pt Pt Y Pt Y Pt Pt Pt Y Pt Y Pt Pt Pt Y Pt Y Pt Pt Pt Y Pt Y Pt Pt Pt Y Pt Y Pt Pt Pt Y Pt Y Pt Pt Pt Y Pt Y Pt Pt Pt Y Pt Y Pt Pt Pt Y Pt Y Pt Pt Pt Y Pt Y Pt Pt Pt Y Pt Y Pt Pt Pt Y Pt Y", "substrate_atoms": 108, "positions_from_the_learned_potential_A": [[1.81, 1.04, 7.2], [5.44, 9.42, 8.64], [-0.0, 2.09, 10.07], [1.81, 1.05, 13.08], [0.0, 0.0, 14.52], [-0.0, 2.1, 15.95], [1.81, 1.05, 18.97], [0.0, 0.0, 20.4], [-0.0, 2.1, 21.84], [1.84, 1.05, 24.76], [-5.38, 9.42, 26.13], [-0.1, 2.04, 27.68], [-0.0, 4.18, 7.2], [9.07, 3.13, 8.64], [-1.82, 5.23, 10.07], [-0.0, 4.19, 13.08], [-1.81, 3.14, 14.52], [-1.81, 5.24, 15.95], [-0.0, 4.19, 18.97], [-1.81, 3.14, 20.4], [-1.81, 5.24, 21.84], [0.02, 4.21, 24.75], [-1.79, 3.21, 26.12], [-1.67, 5.13, 27.9], [-1.82, 7.33, 7.2], [7.25, 6.27, 8.64], [-3.63, 8.38, 10.07], [-1.81, 7.33, 13.08], [-3.63, 6.29, 14.52], [-3.63, 8.38, 15.95], [-1.81, 7.33, 18.97], [-3.63, 6.29, 20.4], [-3.63, 8.38, 21.84], [-1.91, 7.28, 24.95], [-3.63, 6.28, 26.58], [-3.65, 8.56, 27.91], [5.44, 1.04, 7.2], [-1.82, 9.42, 8.64], [3.63, 2.09, 10.07], [5.44, 1.05, 13.08], [3.63, 0.0, 14.52], [3.63, 2.1, 15.95], [5.44, 1.05, 18.97], [3.63, 0.0, 20.4], [3.63, 2.1, 21.84], [5.31, 1.11, 24.71], [3.6, 0.0, 26.23], [3.64, 2.1, 27.73], [3.63, 4.18, 7.2], [1.81, 3.13, 8.64], [1.81, 5.23, 10.07], [3.63, 4.19, 13.08], [1.81, 3.14, 14.52], [1.81, 5.24, 15.95], [3.63, 4.19, 18.97], [1.81, 3.14, 20.4], [1.81, 5.24, 21.84], [3.61, 4.18, 24.74], [1.82, 3.14, 26.18], [1.83, 5.24, 27.73], [1.81, 7.33, 7.2], [-0.01, 6.27, 8.64], [-0.0, 8.38, 10.07], [1.81, 7.33, 13.08], [-0.0, 6.29, 14.52], [-0.0, 8.38, 15.95], [1.81, 7.33, 18.97], [-0.0, 6.29, 20.4], [-0.0, 8.38, 21.84], [1.81, 7.19, 24.71], [-0.01, 6.26, 26.22], [0.16, 8.47, 27.64], [9.07, 1.04, 7.2], [1.81, 9.42, 8.64], [7.26, 2.09, 10.07], [9.07, 1.05, 13.08], [7.26, 0.0, 14.52], [7.26, 2.1, 15.95], [9.07, 1.05, 18.97], [7.26, 0.0, 20.4], [7.26, 2.1, 21.84], [9.16, 1.09, 24.7], [1.76, 9.4, 25.82], [7.28, 1.93, 27.45], [7.26, 4.18, 7.2], [5.44, 3.13, 8.64], [5.44, 5.23, 10.07], [7.26, 4.19, 13.08], [5.44, 3.14, 14.52], [5.44, 5.24, 15.95], [7.26, 4.19, 18.97], [5.44, 3.14, 20.4], [5.44, 5.24, 21.84], [7.24, 4.33, 24.91], [5.4, 3.2, 26.18], [5.32, 5.16, 27.95], [5.44, 7.33, 7.2], [3.62, 6.27, 8.64], [3.63, 8.38, 10.07], [5.44, 7.33, 13.08], [3.63, 6.29, 14.52], [3.63, 8.38, 15.95], [5.44, 7.33, 18.97], [3.63, 6.29, 20.4], [3.63, 8.38, 21.84], [5.56, 7.24, 24.91], [3.65, 6.22, 26.19], [3.49, 8.48, 27.47], [4.23, 2.92, 40.8], [5.55, 0.61, 40.79], [2.89, 0.61, 40.8], [1.5, 2.95, 39.72], [4.23, 4.52, 38.69], [4.23, 1.38, 38.25], [4.23, 6.09, 36.55], [5.59, 3.73, 36.55], [2.87, 3.73, 36.55], [4.23, 1.38, 34.9], [1.51, 2.95, 34.42], [4.23, 4.52, 34.07], [-1.26, 9.2, 31.96], [2.81, 2.1, 32.28], [5.54, 2.1, 32.24], [4.16, 4.47, 31.0], [4.18, 1.67, 29.95], [1.63, 3.02, 29.58], [-3.94, 7.63, 40.8], [-2.61, 5.32, 40.79], [5.61, 5.32, 40.8], [4.23, 7.67, 39.72], [-3.94, 9.23, 38.69], [6.95, 6.09, 38.25], [1.5, 1.38, 36.55], [-2.58, 8.45, 36.55], [5.59, 8.45, 36.55], [6.95, 6.09, 34.9], [4.19, 7.76, 34.36], [-3.94, 9.22, 33.97], [6.93, 4.52, 32.28], [5.59, 6.87, 32.28], [-2.62, 6.84, 32.1], [-4.0, 9.29, 30.76], [6.79, 5.98, 29.92], [4.31, 7.44, 29.68], [-1.22, 2.92, 40.8], [0.11, 0.61, 40.79], [8.33, 0.61, 40.8], [6.95, 2.95, 39.72], [-1.22, 4.52, 38.69], [9.67, 1.38, 38.25], [-1.22, 6.09, 36.55], [0.14, 3.73, 36.55], [8.31, 3.73, 36.55], [9.67, 1.38, 34.9], [7.01, 2.86, 34.36], [-1.23, 4.52, 33.97], [4.14, 9.21, 31.97], [8.25, 2.1, 31.99], [0.07, 2.11, 32.35], [-1.2, 4.45, 30.76], [-0.87, 1.61, 29.87], [6.81, 3.1, 29.71], [1.5, 7.63, 40.8], [2.83, 5.32, 40.79], [0.17, 5.32, 40.8], [-1.22, 7.67, 39.72], [1.51, 9.23, 38.69], [1.51, 6.09, 38.25], [6.95, 1.38, 36.55], [2.87, 8.45, 36.55], [0.14, 8.45, 36.55], [1.5, 6.09, 34.9], [-1.2, 7.67, 34.29], [1.5, 9.23, 33.84], [1.41, 4.5, 32.28], [0.11, 6.88, 31.97], [2.8, 6.85, 32.24], [1.36, 9.13, 30.49], [1.74, 5.9, 29.95], [-1.54, 7.49, 29.42]], "relaxed_positions_A": [[1.81, 1.04, 7.2], [5.44, 9.42, 8.64], [-0.0, 2.09, 10.07], [1.81, 1.05, 13.08], [0.0, 0.0, 14.52], [0.0, 2.1, 15.95], [1.81, 1.05, 18.97], [0.0, 0.0, 20.4], [0.0, 2.1, 21.84], [1.81, 1.05, 24.77], [-5.37, 9.37, 26.2], [-0.1, 2.03, 27.7], [-0.0, 4.18, 7.2], [9.07, 3.13, 8.64], [-1.82, 5.23, 10.07], [0.0, 4.19, 13.08], [-1.81, 3.14, 14.52], [-1.81, 5.24, 15.95], [0.0, 4.19, 18.97], [-1.81, 3.14, 20.4], [-1.81, 5.24, 21.84], [0.0, 4.17, 24.77], [-1.81, 3.19, 26.18], [-1.66, 5.12, 27.92], [-1.82, 7.33, 7.2], [7.25, 6.27, 8.64], [-3.63, 8.38, 10.07], [-1.81, 7.33, 13.08], [-3.63, 6.29, 14.52], [-3.63, 8.38, 15.95], [-1.81, 7.33, 18.97], [-3.63, 6.29, 20.4], [-3.63, 8.38, 21.84], [-1.93, 7.26, 24.95], [-3.62, 6.28, 26.61], [-3.65, 8.54, 27.94], [5.44, 1.04, 7.2], [-1.82, 9.42, 8.64], [3.63, 2.09, 10.07], [5.44, 1.05, 13.08], [3.63, 0.0, 14.52], [3.63, 2.1, 15.95], [5.44, 1.05, 18.97], [3.63, 0.0, 20.4], [3.63, 2.1, 21.84], [5.29, 1.11, 24.7], [3.58, -0.03, 26.22], [3.64, 2.07, 27.73], [3.63, 4.18, 7.2], [1.81, 3.13, 8.64], [1.81, 5.23, 10.07], [3.63, 4.19, 13.08], [1.81, 3.14, 14.52], [1.81, 5.24, 15.95], [3.63, 4.19, 18.97], [1.81, 3.14, 20.4], [1.81, 5.24, 21.84], [3.59, 4.16, 24.76], [1.8, 3.12, 26.21], [1.81, 5.23, 27.72], [1.81, 7.33, 7.2], [-0.01, 6.27, 8.64], [-0.0, 8.38, 10.07], [1.81, 7.33, 13.08], [0.0, 6.29, 14.52], [0.0, 8.38, 15.95], [1.81, 7.33, 18.97], [0.0, 6.29, 20.4], [0.0, 8.38, 21.84], [1.8, 7.17, 24.7], [-0.03, 6.25, 26.21], [0.14, 8.45, 27.62], [9.07, 1.04, 7.2], [1.81, 9.42, 8.64], [7.26, 2.09, 10.07], [9.07, 1.05, 13.08], [7.26, 0.0, 14.52], [7.26, 2.1, 15.95], [9.07, 1.05, 18.97], [7.26, 0.0, 20.4], [7.26, 2.1, 21.84], [9.15, 1.07, 24.72], [1.76, 9.39, 25.83], [7.25, 1.88, 27.49], [7.26, 4.18, 7.2], [5.44, 3.13, 8.64], [5.44, 5.23, 10.07], [7.26, 4.19, 13.08], [5.44, 3.14, 14.52], [5.44, 5.24, 15.95], [7.26, 4.19, 18.97], [5.44, 3.14, 20.4], [5.44, 5.24, 21.84], [7.23, 4.3, 24.94], [5.41, 3.18, 26.2], [5.33, 5.17, 27.98], [5.44, 7.33, 7.2], [3.62, 6.27, 8.64], [3.63, 8.38, 10.07], [5.44, 7.33, 13.08], [3.63, 6.29, 14.52], [3.63, 8.38, 15.95], [5.44, 7.33, 18.97], [3.63, 6.29, 20.4], [3.63, 8.38, 21.84], [5.54, 7.23, 24.94], [3.65, 6.22, 26.21], [3.45, 8.47, 27.49], [4.24, 2.94, 40.83], [5.57, 0.63, 40.83], [2.9, 0.63, 40.83], [1.52, 2.97, 39.75], [4.24, 4.54, 38.73], [4.24, 1.4, 38.28], [4.24, 6.11, 36.59], [5.6, 3.75, 36.59], [2.88, 3.75, 36.59], [4.24, 1.4, 34.93], [1.54, 2.97, 34.47], [4.26, 4.54, 34.08], [-1.23, 9.22, 32.01], [2.86, 2.13, 32.33], [5.6, 2.12, 32.23], [4.18, 4.5, 31.02], [4.18, 1.7, 29.97], [1.62, 3.02, 29.67], [-3.93, 7.65, 40.83], [-2.6, 5.34, 40.83], [5.62, 5.34, 40.83], [4.24, 7.69, 39.75], [-3.93, 9.25, 38.73], [6.96, 6.11, 38.28], [1.52, 1.4, 36.59], [-2.57, 8.47, 36.59], [5.6, 8.47, 36.59], [6.96, 6.11, 34.93], [4.19, 7.77, 34.4], [-3.92, 9.23, 33.99], [6.95, 4.54, 32.32], [5.6, 6.89, 32.31], [-2.59, 6.87, 32.18], [-3.97, 9.31, 30.81], [6.84, 6.03, 29.99], [4.34, 7.48, 29.7], [-1.21, 2.94, 40.83], [0.12, 0.63, 40.83], [8.35, 0.63, 40.83], [6.96, 2.97, 39.75], [-1.2, 4.54, 38.73], [9.68, 1.4, 38.28], [-1.21, 6.11, 36.59], [0.15, 3.75, 36.59], [8.32, 3.75, 36.59], [9.68, 1.4, 34.93], [7.02, 2.87, 34.4], [-1.22, 4.54, 33.99], [4.18, 9.24, 32.04], [8.3, 2.16, 32.03], [0.11, 2.13, 32.39], [-1.18, 4.47, 30.79], [-0.85, 1.6, 29.91], [6.84, 3.17, 29.7], [1.51, 7.65, 40.83], [2.84, 5.34, 40.83], [0.18, 5.34, 40.83], [-1.21, 7.69, 39.75], [1.52, 9.25, 38.73], [1.52, 6.11, 38.28], [6.96, 1.4, 36.59], [2.88, 8.47, 36.59], [0.16, 8.47, 36.59], [1.52, 6.11, 34.93], [-1.16, 7.7, 34.35], [1.52, 9.24, 33.85], [1.44, 4.54, 32.33], [0.12, 6.9, 31.99], [2.83, 6.9, 32.23], [1.39, 9.2, 30.5], [1.76, 5.89, 29.97], [-1.51, 7.5, 29.48]], "largest_force_eV_per_A": 0.023}, "notes_on_the_results": {"warnings": ["The Fermi level has reached r²SCAN's own conduction band, whose carriers hold it back, so the barriers are less sure. The edges are read just behind the relaxed atoms."]}, "run_times": ["structure search with the learned potential PET-MAD and D3 (180 atoms): 246 s on 16 vCPUs (Intel Xeon).", "r²SCAN+rVV10 potentials and edges of a bulk crystal in our DFT code (3 atoms): 5 s on 16 vCPUs (AMD EPYC).", "HSE06 band edges of a bulk crystal in our DFT code (3 atoms): 8 s on 16 vCPUs (AMD EPYC).", "r²SCAN+rVV10 relaxation of a slab in our DFT code, 7 runs (72 to 180 atoms): 42 to 1,460 s each on 16 vCPUs (AMD EPYC, Intel Xeon).", "r²SCAN+rVV10 single point of a slab in our DFT code, 3 runs (180 atoms): 350 to 398 s each on 60 vCPUs (AMD EPYC, Intel Xeon).", "r²SCAN+rVV10 single point of a slab in our DFT code, 4 runs (72 to 108 atoms): 53 to 257 s each on 16 vCPUs (AMD EPYC, Intel Xeon)."]}